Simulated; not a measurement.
{"property": "structure and energy of a dislocation's core", "host": "AlN", "host_structure": "wurtzite", "dislocation": "threading screw (c-type) dislocation", "burgers_vector": "[0001], 4.98 Å long", "line": "[0001]", "form": "another bonding, which relaxed from the start 'single 6 ring' (rings as seen along the line)", "series": "The threading screw (c-type) dislocation by host and by form, and the dislocations of AlN.", "cell": "A periodic cell of 672 atoms, 10.0 Å long along the line, has two straight dislocations of opposite sign. Each lies 19 Å from the nearest other, and the cell was strained to cancel its mean stress, except along the line.", "method": "Plane-wave PAW DFT, at 0 K, with no vibrations or spin–orbit coupling. Every run has a cutoff of 330 eV (the middle of its fade, and below the program's default for many elements) and Gaussian smearing of 0.01 eV. r²SCAN relaxed the structures, at its own lattice. The values in HSE06 and a dielectric-dependent r²SCAN hybrid (23.6% exact exchange, which is 1/ε∞ in r²SCAN) are single points on those. Each supercell's energy follows the DFT code's search for lower electronic states, magnetic ones included. Forces are under 0.005 eV/Å on a 1×1×1 k-mesh that is shifted by a quarter step. The final energies and bands are on Γ-centred meshes, of 1×1×4 in r²SCAN, and 1×1×2 in HSE06 and the dielectric-dependent r²SCAN hybrid.", "search": "Classical potentials, fitted to other crystals of this sort or to this one, relaxed 2378 starts from elasticity, some after heating. DFT relaxed 4 of their low or well-known forms. It also relaxed 2 from further searches in this crystal or its relatives, by DFT or with a potential's help. The learned potential PET-MAD then relaxed 320 random leaps from the lowest, and DFT relaxed 2 of its other forms. Only neutral, stoichiometric cells of this period were tried.", "definition": "Energies are for each Å of one dislocation, as the mean of the two. The excess is over the same atoms in the perfect crystal, and depends on this cell. The core's energy is that less the array's anisotropic elastic energy, such that a lone dipole of width d along x has 2 E_core + 2 K ln(d/b). So it depends on the choice of b as the core's radius. The excess volume is the cell's over the crystal's for the same atoms, at the crystal's length along the line. Forms are compared by the core's energy, with r²SCAN's elastic energies in every method.", "known_errors": "This kind of calculation missed its check against measurements. Only 4 of 11 HSE06 level depths were within a factor of 1.5 (median error 61%), and those of partials in CdTe, ZnSe and GaN, which charge each other in these cells, were 680–850% too deep. r²SCAN matched 9 of 11 imaged forms, no better than guessing, missing AlN's edge and GaN's mixed core. Two spacings in CdTe were 1% and 11% too wide. Energies and bond lengths are unchecked. For the lowest forms of 12 partials and Lomer dislocations, a cell with 1.8 times the atoms changed the core's energy by 0.005 eV/Å (2%) on average, and the array's HSE06 gap by 0.05 eV (5%). Split and metallic cores can change several times as much. In 19 random cases, twice as many leaps from another seed found a lower form twice, by up to 0.015 eV/Å (4%), and once missed the first search's, by 0.07 eV/Å (12%). In 58 tests of r²SCAN, PBEsol and RPBE on small cells, these settings gave forces within 0.5% of those at 600 eV with the default cores.", "excess_energy_eV_per_ang": {"r²SCAN": 4.772, "HSE06": 4.748, "dielectric-dependent r²SCAN hybrid": 4.944}, "agreement": "They span 0.196 eV/Å, or 4% of their mean size.", "in_r²SCAN": {"core_energy_eV_per_ang": 3.683, "elastic_energy_eV_per_ang": 1.089, "prefactor_K_eV_per_ang": 1.522, "excess_volume_ang3_per_ang": 1.9, "crystal": {"lattice_ang": {"a": 3.107, "c": 4.978}, "stiffness_GPa": {"C11": 409, "C12": 138, "C13": 106, "C33": 385, "C44": 124}}}, "forms": {"energy_over_r²SCAN's_lowest_form_eV_per_ang": {"a bonding from a further search": {"r²SCAN": 0.0, "HSE06": 0.0, "dielectric-dependent r²SCAN hybrid": 0.0}, "double 6 ring, with bonds between like atoms (rings as seen along the line)": {"r²SCAN": 0.289, "HSE06": 0.242, "dielectric-dependent r²SCAN hybrid": 0.287}, "another bonding, which relaxed from the start 'single 6 ring' (rings as seen along the line)": {"r²SCAN": 0.362, "HSE06": 0.374, "dielectric-dependent r²SCAN hybrid": 0.385}}, "agreement": "No method puts another form more than 0.005 eV/Å below r²SCAN's lowest.", "starts_that_gave_no_form_of_their_own": {"double 6 ring, with its middle columns unbonded": "It became another, higher form."}}, "Kohn_Sham_levels": {"about": "In eV above the perfect crystal's valence edge, as the potential at the atoms farthest from the cores places it, and at the mesh's k-points. They include the shifts from the array's strain. Where has_gap is false, bands overlap or are partly filled. bands has up to four filled and four empty ones that reach into the gap (in a magnetic cell each is one spin's), each as its lowest and highest level, its filling, and at its end nearest mid-gap its shares within 2.3 bonds of each core (where an even spread gives 0.07).", "r²SCAN": {"crystal's_gap": 4.91, "highest_filled_level": 1.47, "lowest_empty_level": 3.58, "has_gap": true}, "HSE06": {"crystal's_gap": 5.59, "highest_filled_level": 1.4, "lowest_empty_level": 4.28, "has_gap": true, "bands": [[1.18, 1.27, 1.0, 0.21, 0.71], [1.18, 1.27, 1.0, 0.71, 0.21], [1.18, 1.4, 1.0, 0.29, 0.65], [1.18, 1.4, 1.0, 0.65, 0.29], [4.28, 4.76, 0.0, 0.41, 0.41], [4.33, 4.76, 0.0, 0.42, 0.43], [4.76, 5.01, 0.0, 0.26, 0.65], [4.76, 5.03, 0.0, 0.25, 0.66]]}, "dielectric-dependent r²SCAN hybrid": {"crystal's_gap": 6.64, "highest_filled_level": 1.43, "lowest_empty_level": 5.26, "has_gap": true}}, "structure_in_r²SCAN": {"about": "z is along the line, and y normal to {1-100}. The atoms nearest to a core are given as element, x, y and z in Å from its middle, and Löwdin charge in e (less the cell's mean). Atoms count as bonded within 1.2 times the crystal's bond, and like ones that share no unlike neighbour within 1.22 times their covalent radii's sum and 1.4 bonds (1.5 if both lack a neighbour).", "cell_ang": [[17.12, -18.88, 2.48], [20.27, 18.88, -2.49], [0.0, 0.0, 9.96]], "one of the two cores": {"period_ang": 4.98, "in_9.96_ang_of_line": {"rings_of_3_4_5_or_7_atoms": {}, "atoms_without_their_four_usual_neighbours": {"Al bonded to 3 N": 6, "N bonded to 3 Al": 6}}, "shortest_and_longest_bonds_ang": {"Al–N": [1.72, 2.13]}, "least_and_greatest_bond_angle_deg": [82, 126], "least_and_greatest_Voronoi_volume_percent_over_the_crystal's": [-3.2, 10.9], "atoms": ["Al 1.54 -0.95 1.98 1.04", "Al 1.54 -0.95 6.96 1.04", "Al 0.00 1.83 3.67 1.04", "Al 0.00 1.83 8.65 1.04", "N 1.54 0.99 7.44 -0.99", "N 1.54 0.99 2.47 -0.99", "Al -1.63 -0.90 0.33 1.04", "Al -1.63 -0.90 5.30 1.04", "N 0.05 -1.86 0.79 -0.99", "N 0.05 -1.86 5.77 -0.99", "N -1.66 0.85 9.08 -1.00", "N -1.66 0.85 4.10 -1.00", "N 1.70 -1.14 3.76 -1.07", "N 1.70 -1.14 8.74 -1.07", "N 0.07 2.06 0.48 -1.06", "N 0.07 2.06 5.46 -1.06", "N -1.87 -0.94 7.08 -1.07", "N -1.87 -0.94 2.11 -1.07", "Al 1.63 1.38 5.71 1.02", "Al 1.63 1.38 0.73 1.02", "Al 0.32 -2.13 9.00 1.02", "Al 0.32 -2.13 4.03 1.02", "Al -2.02 0.76 2.35 1.02", "Al -2.02 0.76 7.33 1.02"]}}, "run_times": ["r²SCAN relaxations of a clean dipole's atoms and cell, in the DFT code, 6 runs (672 atoms): 1,238 to 1,855 s each on 16 vCPUs (AMD EPYC).", "r²SCAN single point of a clean dipole, with a search for lower electronic states, in the DFT code (672 atoms): 25 s on one H200.", "HSE06 single point of a clean dipole, with a search for lower electronic states, in the DFT code (672 atoms): 38 s on one H200.", "dielectric-dependent r²SCAN hybrid single point of a clean dipole, with a search for lower electronic states, in the DFT code (672 atoms): 51 s on one H100.", "a search for other forms of the cores, with the learned potential PET-MAD, 2 runs (672 atoms): 1,500 to 1,821 s each on 16 vCPUs (AMD EPYC).", "r²SCAN single point of the perfect supercell, with a search for lower electronic states, in the DFT code (672 atoms): 19 s on one H200.", "HSE06 single point of the perfect supercell, with a search for lower electronic states, in the DFT code (672 atoms): 34 s on one H200.", "dielectric-dependent r²SCAN hybrid single point of the perfect supercell, with a search for lower electronic states, in the DFT code (672 atoms): 41 s on one H200."]}